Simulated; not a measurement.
{"title": "Br dissolved in NbO-type WN, between its sites and at its vacancies", "series": ["Br in conducting nitrides, at vacancies", "Br in conducting nitrides, between the sites", "Light impurities in NbO-type WN, at N vacancies", "Light impurities in NbO-type WN, at W vacancies", "Light impurities in NbO-type WN, between the sites"], "method": "Plane-wave PAW DFT in VASP 6.6.1, in a neutral periodic cell of the ideal crystal, of fixed size, with no spin–orbit coupling. The supercells have no spin, though PBEsol tested the guest's main structures for a moment. The learned potentials PET-OMat-S 1.0 and PET-MAD-S 1.6 proposed structures and shaped the optimiser's steps, and give none of the values. r²SCAN relaxed them with quicker settings: a coarse 2×2×2 k-mesh, a smearing of 0.2 eV, a cutoff of 400 eV, and softer PAW datasets, some with fewer semicore shells. Those also gave the guest's force constants, by central differences with the host held still. Its final energies are single points at 500 eV, with the recommended or harder datasets, on a 5×5×5 mesh in the coarse mesh's density (Harris's energy), extrapolated from a smearing of 0.1 eV to none. For those each structure was given any symmetry that it had within 0.1 Å, and stretched to those datasets' lattice, which was relaxed at 800 eV. r²SCAN+rVV10, PBEsol and RPBE gave single points at those structures on the coarse mesh, stretched to each one's own lattice (for r²SCAN+rVV10 only to first order, by the pressure), and take r²SCAN's correction for the mesh and its force constants. Each relaxed its own gases and elements.", "search": "Each potential relaxed the guest from starts all over the crystal and within 2.8 Å of each vacancy, and shook the lowest forms. Forms with a neighbour of another element in the vacancy, and the guest at that neighbour's site, were also sought. r²SCAN screened the unlike low ones by single points, and relaxed the likeliest. A lower form can be missed, and the guest meets no other defect or guest. Twenty random cases were searched again, harder and from another seed but with the same potentials. They gave no lower interstitial, and one trap that was 0.04 eV lower. ", "definitions": "A solution energy is that of putting one guest atom in the crystal, in the lowest form found, and is positive where that costs energy. It's static unless it has the zero-point energies, of the guest and the gas alone. At a vacancy the guest may take the empty site or lie beside it, and the removed atom joins its own pure element (N₂ gas; body-centred cubic W), so those energies are lower in a crystal that is poor in that element, and the sites are not for one equilibrium. A binding energy is that gained when an interstitial guest meets a vacancy that is already there. A solubility is the guests per host atom in equilibrium with 1 bar of each named gas, for an ideal gas and guests that don't meet. Above about −2 it only says how far the guest's activity must fall for the solution to be dilute, and any compound that the guest forms with the host would cap it. Values at a temperature count the guest's own harmonic vibrations and its equivalent places, but not the host's vibrations, expansion, melting or changes of phase, which can be worth a decade or two. A relaxation volume is the defect's swelling of the crystal at a fixed shape: the rise in the cell's pressure times its volume, over the bulk modulus for an even scaling of the perfect crystal. A free crystal's can differ much where the crystal is anisotropic or its atoms shift under pressure, and a small one even in sign. The strain energy is roughly what the even swelling would release, and hasn't been taken off.", "known_errors": "We found no sound measurement for this sort of guest and host, so these values are unchecked. In tests, a still finer mesh moved solution and binding energies by up to 0.07 eV (6%) in eight cases, harder datasets at 600 eV by up to 0.04 eV (1%) in six, and a self-consistent density moved five solution energies by up to 0.03 eV (1%). Seventeen metals' vacancies were within 3% of a second program's. The fine mesh's own correction can be 0.6 eV (20 to 60%), so the other methods, which borrow it, aren't wholly independent. The cell's size wasn't tested. Relaxation volumes come from the coarse mesh, and were up to 12% off for five interstitials, and probably about 20% for copper's vacancy, though one doubtful test gave 50%.", "doubts": ["Some of these results are doubtful; see the notes after them."], "host": {"name": "NbO-type WN", "structure": "NbO type, which is rock salt with ordered vacancies on a quarter of both sites", "space_group": "Pm-3m (221)", "r²SCAN lattice constants, Å": [4.107, 4.107, 4.107], "r²SCAN bulk modulus, under a uniform stretch with no relaxation, GPa": 372, "supercell": "96 sites, about 12 Å or more from their images", "formation energy, eV per atom": {"r²SCAN": -0.45, "r²SCAN+rVV10": -0.51, "PBEsol": -0.54, "RPBE": -0.23}, "r²SCAN mean Bader charges, e": {"W": 1.46, "N": -1.46}}, "forms": {"as an interstitial": {"solution energy, eV": {"from Br₂ gas": {"static": {"r²SCAN": 5.18, "r²SCAN+rVV10": 4.97, "PBEsol": 4.75, "RPBE": 5.48}, "with zero-point energies": {"r²SCAN": 5.21, "r²SCAN+rVV10": 5.0, "PBEsol": 4.78, "RPBE": 5.51}}, "from HBr, leaving H₂": {"static": {"r²SCAN": 5.72, "r²SCAN+rVV10": 5.5, "PBEsol": 5.28, "RPBE": 5.96}, "with zero-point energies": {"r²SCAN": 5.74, "r²SCAN+rVV10": 5.52, "PBEsol": 5.29, "RPBE": 5.97}}}, "agreement": "r²SCAN, r²SCAN+rVV10, PBEsol and RPBE put the static solution energy from Br₂ gas from 4.75 to 5.48 eV, a spread of 14% of r²SCAN's value.", "log₁₀ of the solubility in this form": {"under Br₂": {"100 °C": {"r²SCAN": -74.5, "r²SCAN+rVV10": -71.6, "PBEsol": -68.6, "RPBE": -78.5}, "400 °C": {"r²SCAN": -43.1, "r²SCAN+rVV10": -41.5, "PBEsol": -39.8, "RPBE": -45.3}, "800 °C": {"r²SCAN": -28.5, "r²SCAN+rVV10": -27.5, "PBEsol": -26.4, "RPBE": -29.9}}, "under HBr and H₂": {"100 °C": {"r²SCAN": -82.2, "r²SCAN+rVV10": -79.2, "PBEsol": -76.1, "RPBE": -85.4}, "400 °C": {"r²SCAN": -47.6, "r²SCAN+rVV10": -45.9, "PBEsol": -44.2, "RPBE": -49.3}, "800 °C": {"r²SCAN": -31.4, "r²SCAN+rVV10": -30.4, "PBEsol": -29.3, "RPBE": -32.5}}}, "r²SCAN's lowest form": {"form": "The guest is on a site of N, 0.43 Å from its centre. Site with no atom of its own within 0.7 Å: W (1.6 Å from the guest). An atom of N (2.8 Å from the guest) lies off the sites, or shares one. An atom of W (4.2 Å from the guest) lies off the sites, or shares one.", "guest's nearest atoms' distances, Å": {"W": [2.38, 2.39, 2.58], "N": [2.67, 2.7, 2.78, 2.93, 2.94, 2.99, 3.01]}, "guest's Bader charge, e": -0.48, "guest's Bader volume, Å³": 18.5, "quanta of the guest's vibrations, meV": [18, 24, 42], "relaxation volume, Å³": 17.2, "strain energy of the fixed cell, eV": 0.31, "atoms around the guest (x y z from it, Å)": "W -2.33 -0.02 0.50; W 2.33 -0.03 0.55; W 0.06 -0.01 2.58; N 0.01 2.09 -1.66; N 0.02 -2.14 -1.64; N 2.25 -0.01 -1.62; N -2.07 2.03 0.43; N -2.06 -2.06 0.42; N 2.15 2.04 0.43; N 2.14 -2.07 0.42; N 0.05 2.02 2.46; N 0.05 -2.04 2.46; W -1.97 -2.13 -1.64; W -2.05 2.09 -1.60; W 1.98 -2.20 -1.64; W 2.06 2.17 -1.61"}}, "at the N vacancy": {"lone vacancy's formation energy, eV": {"r²SCAN": 3.07, "r²SCAN+rVV10": 3.27, "PBEsol": 3.22, "RPBE": 2.43}, "solution energy, with the making of the vacancy, eV": {"from Br₂ gas": {"static": {"r²SCAN": 5.4, "r²SCAN+rVV10": 5.38, "PBEsol": 5.24, "RPBE": 5.18}, "with zero-point energies": {"r²SCAN": 5.44, "r²SCAN+rVV10": 5.42, "PBEsol": 5.28, "RPBE": 5.22}}, "from HBr, leaving H₂": {"static": {"r²SCAN": 5.94, "r²SCAN+rVV10": 5.92, "PBEsol": 5.77, "RPBE": 5.66}, "with zero-point energies": {"r²SCAN": 5.96, "r²SCAN+rVV10": 5.94, "PBEsol": 5.79, "RPBE": 5.68}}}, "binding energy, eV": {"static": {"r²SCAN": 2.85, "r²SCAN+rVV10": 2.85, "PBEsol": 2.73, "RPBE": 2.73}, "with zero-point energies": {"r²SCAN": 2.84, "r²SCAN+rVV10": 2.85, "PBEsol": 2.73, "RPBE": 2.73}}, "agreement": "r²SCAN, r²SCAN+rVV10, PBEsol and RPBE put the static binding energy from 2.73 to 2.85 eV, a spread of 4% of r²SCAN's value.", "log₁₀ of the vacancies per host atom that would trap half of the guests": {"100 °C": {"r²SCAN": -37.6, "r²SCAN+rVV10": -37.6, "PBEsol": -36.0, "RPBE": -36.0}, "400 °C": {"r²SCAN": -20.4, "r²SCAN+rVV10": -20.5, "PBEsol": -19.5, "RPBE": -19.5}, "800 °C": {"r²SCAN": -12.5, "r²SCAN+rVV10": -12.5, "PBEsol": -11.9, "RPBE": -11.9}}, "in r²SCAN": {"form": "The guest is on a site of N, 0.0 Å from its centre.", "guest's nearest atoms' distances, Å": {"W": [2.37, 2.37, 2.37, 2.37], "N": [2.91, 2.91, 2.91, 2.91, 2.91, 2.91, 2.91, 2.91]}, "guest's Bader charge, e": -0.66, "guest's Bader volume, Å³": 17.0, "quanta of the guest's vibrations, meV": [10, 42, 42], "relaxation volume, Å³": 15.6, "strain energy of the fixed cell, eV": 0.25, "atoms around the guest (x y z from it, Å)": "W 2.37 0.00 0.00; W 0.00 2.37 0.00; W -2.37 0.00 0.00; W 0.00 -2.37 0.00; N 2.09 0.00 2.03; N -2.09 0.00 -2.03; N 0.00 2.09 2.03; N 0.00 -2.09 -2.03; N -2.09 0.00 2.03; N 0.00 -2.09 2.03; N 2.09 0.00 -2.03; N 0.00 2.09 -2.03"}}, "at the W vacancy": {"lone vacancy's formation energy, eV": {"r²SCAN": 4.09, "r²SCAN+rVV10": 4.27, "PBEsol": 4.54, "RPBE": 3.71}, "solution energy, with the making of the vacancy, eV": {"from Br₂ gas": {"static": {"r²SCAN": 4.72, "r²SCAN+rVV10": 4.64, "PBEsol": 4.92, "RPBE": 5.01}, "with zero-point energies": {"r²SCAN": 4.75, "r²SCAN+rVV10": 4.67, "PBEsol": 4.95, "RPBE": 5.04}}, "from HBr, leaving H₂": {"static": {"r²SCAN": 5.26, "r²SCAN+rVV10": 5.17, "PBEsol": 5.45, "RPBE": 5.49}, "with zero-point energies": {"r²SCAN": 5.27, "r²SCAN+rVV10": 5.19, "PBEsol": 5.46, "RPBE": 5.5}}}, "binding energy, eV": {"static": {"r²SCAN": 4.55, "r²SCAN+rVV10": 4.6, "PBEsol": 4.37, "RPBE": 4.18}, "with zero-point energies": {"r²SCAN": 4.55, "r²SCAN+rVV10": 4.6, "PBEsol": 4.37, "RPBE": 4.18}}, "agreement": "r²SCAN, r²SCAN+rVV10, PBEsol and RPBE put the static binding energy from 4.18 to 4.60 eV, a spread of 9% of r²SCAN's value.", "log₁₀ of the vacancies per host atom that would trap half of the guests": {"100 °C": {"r²SCAN": -61.4, "r²SCAN+rVV10": -62.1, "PBEsol": -59.0, "RPBE": -56.4}, "400 °C": {"r²SCAN": -34.1, "r²SCAN+rVV10": -34.4, "PBEsol": -32.7, "RPBE": -31.3}, "800 °C": {"r²SCAN": -21.4, "r²SCAN+rVV10": -21.6, "PBEsol": -20.5, "RPBE": -19.6}}, "in r²SCAN": {"form": "The guest is on a site of N, 0.41 Å from its centre. Site with no atom of its own within 0.7 Å: W (1.6 Å from the guest). An atom of N (2.8 Å from the guest) lies off the sites, or shares one.", "guest's nearest atoms' distances, Å": {"W": [2.38, 2.4, 2.55], "N": [2.69, 2.69, 2.77, 2.93, 2.93, 3.0, 3.0]}, "guest's Bader charge, e": -0.48, "guest's Bader volume, Å³": 18.4, "quanta of the guest's vibrations, meV": [18, 25, 42], "relaxation volume, Å³": 10.4, "strain energy of the fixed cell, eV": 0.11, "atoms around the guest (x y z from it, Å)": "W -0.50 -2.33 0.00; W -0.53 2.34 0.00; W -2.55 0.06 0.00; N 1.65 0.03 2.12; N 1.65 0.03 -2.12; N 1.64 2.24 0.00; N -0.41 -2.06 -2.04; N -0.41 -2.06 2.04; N -0.40 2.15 2.05; N -0.40 2.15 -2.05; N -2.44 0.05 -2.03; N -2.44 0.05 2.03; W 1.66 -1.97 -2.11; W 1.66 -1.97 2.11; W 1.66 1.99 2.17; W 1.66 1.99 -2.17"}}}, "notes_on_the_results": {"doubts": ["This crystal has empty places, and in the lowest interstitial at least one of its atoms has left its own site, which may take a high barrier. The values assume that such an atom stays near, though it may go off altogether and leave the guest with a vacancy. By the quicker settings, the guest in the undisturbed crystal lies about 4.9 eV higher, and would have a higher solution energy, a stronger binding to vacancies and perhaps a lower barrier, by up to that much.", "The fixed cell holds 0.31 eV of strain with the lowest interstitial, and in a larger one its energy would probably be lower by half of that or more.", "The fixed cell holds 0.25 eV of strain with the guest at the N vacancy, and in a larger one its energy would probably be lower by half of that or more."]}, "run_times": ["a perfect crystal, relaxed in r²SCAN in VASP, 3 runs (1 to 6 atoms): 75 to 415 s each on 32 vCPUs (AMD EPYC).", "a perfect crystal, relaxed in PBEsol in VASP, 2 runs (1 to 6 atoms): 55 to 109 s each on 32 vCPUs (AMD EPYC).", "a perfect crystal, relaxed in RPBE in VASP, 2 runs (1 to 6 atoms): 168 to 188 s each on 32 vCPUs (AMD EPYC).", "a perfect crystal, relaxed in r²SCAN+rVV10 in VASP, 2 runs (1 to 6 atoms): 73 to 269 s each on 32 vCPUs (AMD EPYC).", "a reference gas, relaxed in r²SCAN in VASP, with its vibrations, 4 runs (2 atoms): 171 to 351 s each on 16 vCPUs (AMD EPYC).", "a reference gas, relaxed in PBEsol in VASP, with its vibrations, 4 runs (2 atoms): 78 to 195 s each on 16 vCPUs (AMD EPYC).", "a reference gas, relaxed in RPBE in VASP, with its vibrations, 4 runs (2 atoms): 80 to 185 s each on 16 vCPUs (AMD EPYC).", "a reference gas, relaxed in r²SCAN+rVV10 in VASP, with its vibrations, 4 runs (2 atoms): 389 to 1,448 s each on 16 vCPUs (AMD EPYC).", "single points in r²SCAN and r²SCAN+rVV10 in VASP, with Bader charges by critic2, and r²SCAN's levels on the fine mesh, 8 runs (95 to 97 atoms): 2,081 to 6,243 s each on 32 vCPUs (AMD EPYC, Intel Xeon).", "a PBEsol single point in VASP, on the coarse mesh, 8 runs (95 to 97 atoms): 346 to 726 s each on 16 vCPUs (AMD EPYC, Intel Xeon).", "a RPBE single point in VASP, on the coarse mesh, 8 runs (95 to 97 atoms): 733 to 1,069 s each on 16 vCPUs (AMD EPYC, Intel Xeon).", "a search for forms and paths with the learned potential PET-OMat-S 1.0, which only proposes structures (97 atoms): 3,818 s on 8 vCPUs (AMD EPYC).", "a search for forms and paths with the learned potential PET-MAD-S 1.6, which only proposes structures (97 atoms): 3,297 s on 8 vCPUs (AMD EPYC).", "the choice of the next runs, with any further paths from the learned potential PET-OMat-S 1.0, 18 runs: 4 to 466 s each on 4 vCPUs (AMD EPYC, Intel Xeon).", "a r²SCAN single point in VASP, to screen a proposed structure, 92 runs (95 to 97 atoms): 407 to 1,634 s each on 16 vCPUs (AMD EPYC, Intel Xeon).", "a r²SCAN relaxation in VASP, with the guest's force constants, 11 runs (96 to 97 atoms): 1,863 to 4,196 s each on 32 vCPUs (AMD EPYC, Intel Xeon).", "a r²SCAN search for a saddle in VASP, with the guest's force constants and a descent to its ends, 9 runs (97 atoms): 905 to 9,071 s each on 32 vCPUs (AMD EPYC, Intel Xeon).", "a r²SCAN search for a saddle in VASP, from an elastic band, with the guest's force constants and a descent to its ends, 2 runs (97 atoms): 5,201 to 15,435 s each on 32 vCPUs (AMD EPYC, Intel Xeon).", "PBEsol single points in VASP, with and without spin, 4 runs (96 to 97 atoms): 834 to 3,672 s each on 16 vCPUs (AMD EPYC).", "a search for single sites' forms with the learned potential PET-MAD-S 1.6, which only proposes structures, 2 runs (95 atoms): 425 to 642 s each on 4 vCPUs (AMD EPYC).", "a search for single sites' forms with the learned potential PET-OMat-S 1.0, which only proposes structures, 2 runs (95 atoms): 342 to 377 s each on 4 vCPUs (AMD EPYC).", "a r²SCAN relaxation in VASP, 2 runs (95 atoms): 1,080 to 1,667 s each on 32 vCPUs (AMD EPYC).", "a search for the guest's forms at a vacancy with the learned potential PET-OMat-S 1.0, which only proposes structures, 4 runs (96 atoms): 131 to 187 s each on 8 vCPUs (AMD EPYC, Intel Xeon).", "a search for the guest's forms at a vacancy with the learned potential PET-MAD-S 1.6, which only proposes structures, 2 runs (96 atoms): 189 to 269 s each on 8 vCPUs (AMD EPYC)."]}